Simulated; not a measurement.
{"property": "how strain changes a point defect's energies", "host": "bixbyite In2O3", "formula": "In2O3", "defect": "Cl on a site of O", "symbol": "Cl_O", "method": "Plane-wave PAW DFT, in a supercell of 160 sites with one k-point away from Γ, Gaussian smearing of 0.01 eV and no symmetry, at 0 K and without vibrations, dispersion or spin–orbit coupling. Each charge starts from its own lowest site, structure and spin, which a search of many sites, rebonded shapes and random moves had found in r²SCAN and HSE06, without strain. HSE06 relaxed the atoms to 0.005 eV/Å without strain, and to 0.01 at each strain of the series. DD-r²SCAN and r²SCAN each moved the atoms again, without strain. Each method has its own lattice and elastic constants, and its cutoff's middle is 510 eV in HSE06, 570 eV in DD-r²SCAN and 570 eV in r²SCAN. DD-r²SCAN is a dielectric-dependent global hybrid on r²SCAN, whose 23.2% of exact exchange is the inverse of r²SCAN's optical permittivity. Each relaxed cell was searched for lower electronic states. A strained one starts from the unstrained structure and magnetic order, so another form may come lower under strain. Dipoles come from the stress less the perfect supercell's, averaged over the defect's own symmetry. Charged formation energies have Kumagai and Oba's correction, with r²SCAN's static permittivity and its slope in the strain. Their dipoles take the band edge's own slope, in place of the program's estimated offset.", "known_error": "Against measurements, and as a share of their mean size, HSE06 missed the volumes of 12 dopants in Si, Ge, GaAs and diamond by 20% on average, the pressure shifts of 16 levels in Si, Ge, GaAs and InP by 19%, and the traceless dipoles of 6 defects in Si and diamond by 26%, with every clear sign right. Most of those levels' shifts are largely the band's own. No other host was checked, and so no oxide or nitride.", "definitions": "Strain and stress are positive in tension. The conventional cell's a lies along x and its b in the plane of x and y, and tensors are listed as xx, yy, zz, yz, xz and xy. The elastic dipole is minus the formation energy's slope in the strain, with the atoms' chemical potentials fixed. The relaxation volume is that energy's slope in the pressure, where 1 Å³ is 6.24 meV/GPa. It's the crystal's change of volume at a fixed number of sites. An atom's listed neighbours are only its nearest, and may leave out bonds that are over about a tenth longer. A charged defect's values depend on where its electrons go, and have the Fermi level tied to the valence band's top unless they name the conduction band. Where a strain splits either edge, dipoles and slopes take its mean, while the series takes the highest valence state and the lowest conduction one. Under biaxial strain the crystal is a film on the named plane with a free face, and under uniaxial stress a bar along the named direction with free sides, both by linear elasticity. Slopes are for the printed orientation under each equivalent plane or direction. The series takes at each sign the one that lowers the energy most, as if the defect could turn. The values hold only for the printed form and its copies under the host's symmetry. Any form on an unlike site or along an unlike bond wasn't strained, though it can lie close in energy and have slopes of the other sign.", "notes": [], "host_crystal": {"space_group": "Ia-3", "a_b_c_Å": {"HSE06": [10.139, 10.139, 10.139], "DD-r²SCAN": [10.079, 10.079, 10.079], "r²SCAN": [10.157, 10.157, 10.157]}, "volume_per_atom_Å3": {"HSE06": 13.03, "DD-r²SCAN": 12.8, "r²SCAN": 13.1}, "bulk_modulus_GPa": {"HSE06": 171, "DD-r²SCAN": 186, "r²SCAN": 169}, "elastic_constants_in_HSE06_GPa": {"C11": 260, "C12": 127, "C44": 67}, "band_gap_eV": {"HSE06": 2.64, "DD-r²SCAN": 3.67, "r²SCAN": 1.67}, "gap_under_pressure_meV_per_GPa": {"HSE06": 37.1, "DD-r²SCAN": 35.6, "r²SCAN": 33.7}, "dipole_to_add_per_unit_charge_for_the_conduction_band_in_HSE06_eV": [6.3, 6.3, 6.3, 0.0, 0.0, 0.0]}, "states": [{"charge": 1, "net_spin_μB": 0, "structure_in_HSE06": {"point_group_within_0.1_Å": "1", "in_words": "One Cl has 4 In at 2.40 to 2.64 Å and 2 O at 2.74 to 2.82 Å, and lies 0.32 Å from a site of O, which in the perfect crystal has 4 neighbours at a mean 2.18 Å. The host's other largest moves are In by 0.36 Å and In by 0.34 Å.", "nearest_atoms_Å": ["Cl 0.00 0.00 0.00", "In 1.96 1.03 -0.94", "In -1.43 -1.87 -0.81", "In -1.45 0.62 1.97", "In 1.36 -1.72 1.47", "O 0.23 2.04 -1.81", "O -2.67 -0.72 0.60"]}, "Bader_charges_and_volumes_in_HSE06": "Cl -0.63 e and 20.3 Å³; the perfect host's In +1.97 e and 12.1 Å³; the perfect host's O -1.32 e and 13.6 Å³", "elastic_dipole_eV": {"HSE06": [14.7, 11.7, 12.4, -1.0, -2.3, 4.1], "DD-r²SCAN": [15.5, 12.4, 13.2, -1.1, -2.6, 4.3], "r²SCAN": [14.8, 11.7, 12.5, -1.1, -2.4, 4.1]}, "relaxation_volume_Å3": {"HSE06": 12.1, "DD-r²SCAN": 11.8, "r²SCAN": 12.3}, "relaxation_volume_with_the_Fermi_level_at_the_conduction_band_Å3": {"HSE06": 18.1, "DD-r²SCAN": 17.5, "r²SCAN": 17.7}, "slopes_of_the_formation_energy": {"meV_per_%_of_biaxial_strain": {"(0 0 1)": {"HSE06": -143, "DD-r²SCAN": -146, "r²SCAN": -140}, "(0 1 0)": {"HSE06": -157, "DD-r²SCAN": -162, "r²SCAN": -155}, "(1 0 0)": {"HSE06": -97, "DD-r²SCAN": -100, "r²SCAN": -95}}, "meV_per_%_of_strain_under_uniaxial_stress": {"[1 1 0]": {"HSE06": -102, "DD-r²SCAN": -107, "r²SCAN": -101}, "[1 -1 0]": {"HSE06": 6, "DD-r²SCAN": 7, "r²SCAN": 6}, "[1 0 -1]": {"HSE06": -84, "DD-r²SCAN": -90, "r²SCAN": -85}, "[1 0 1]": {"HSE06": -22, "DD-r²SCAN": -22, "r²SCAN": -21}, "[0 1 -1]": {"HSE06": -46, "DD-r²SCAN": -49, "r²SCAN": -47}, "[0 1 1]": {"HSE06": -20, "DD-r²SCAN": -20, "r²SCAN": -18}}}}], "agreement_of_the_methods": "Each of the defect's volumes and slopes has 3 methods. Of the 10 that aren't close to zero, they agree on every sign, and their range is a median 5% of the largest size.", "series_in_HSE06": {"hydrostatic_pressure": {"volume_change_%": [-1.5, 0.0, 1.5], "pressure_GPa": [2.66, 0.0, -2.47], "band_gap_eV": [2.734, 2.637, 2.543], "charge_+1": {"change_in_formation_energy_meV": [196, 0, -192], "the_same_at_the_conduction_band_meV": [293, 0, -286], "mean_distance_from_Cl_to_its_4_nearest_In_Å": [2.5, 2.511, 2.523]}}, "biaxial_strain_on_(0 0 1)_unless_another_is_named": {"strain_%": [-2.0, -1.0, 0.0, 1.0, 2.0], "stress_GPa": [-5.54, -2.7, 0.0, 2.56, 4.99], "volume_change_per_unit_strain": 1.02, "band_gap_eV": [2.72, 2.685, 2.637, 2.558, 2.467], "rise_of_the_valence_top_beyond_its_mean_slope_meV": [38, 15, 0, 13, 33], "charge_+1": {"plane": ["(1 0 0)", "(1 0 0)", null, "(0 1 0)", "(0 1 0)"], "change_in_formation_energy_meV": [230, 112, 0, -146, -287], "the_same_at_the_conduction_band_meV": [313, 160, 0, -225, -457], "mean_distance_from_Cl_to_its_4_nearest_In_Å": [2.499, 2.505, 2.511, 2.52, 2.53]}}, "uniaxial_stress_along_[1 1 0]_unless_another_is_named": {"strain_%": [-1.0, 0.0, 1.0], "stress_GPa": [-1.81, 0.0, 1.74], "volume_change_per_unit_strain": 0.35, "band_gap_eV": [2.654, 2.637, 2.612], "rise_of_the_valence_top_beyond_its_mean_slope_meV": [5, 0, 3], "charge_+1": {"direction": ["[1 -1 0]", null, "[1 1 0]"], "change_in_formation_energy_meV": [-2, 0, -100], "the_same_at_the_conduction_band_meV": [15, 0, -126], "mean_distance_from_Cl_to_its_4_nearest_In_Å": [2.511, 2.511, 2.517]}}}, "run_times": ["HSE06 relaxation and search for lower states of the perfect supercell, in the DFT code (160 atoms): 33 s on one H200.", "HSE06 relaxation and search for lower states, in the DFT code (160 atoms): 42 s on one H200.", "HSE06 relaxations and searches for lower states under strain of the perfect supercell, in the DFT code (160 atoms): 53 s on one H100.", "HSE06 relaxations and searches for lower states under strain of the perfect supercell, in the DFT code, 4 runs (160 atoms): 62 to 111 s each on one H200.", "HSE06 relaxations and searches for lower states under strain, in the DFT code (160 atoms): 224 s on one H200.", "DD-r²SCAN relaxation and search for lower states of the perfect supercell, in the DFT code (160 atoms): 50 s on one H100.", "DD-r²SCAN relaxation and search for lower states, in the DFT code (160 atoms): 51 s on one H200.", "r²SCAN relaxation and search for lower states of the perfect supercell, in the DFT code (160 atoms): 91 s on 16 vCPUs (AMD EPYC).", "r²SCAN relaxation and search for lower states, in the DFT code (160 atoms): 124 s on 16 vCPUs (AMD EPYC)."]}